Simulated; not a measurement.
{"property": "ideal tensile strength", "host": "AuAl2", "host_structure": "fluorite-type", "load": "tension along [1 0 0]", "series": ["Ideal strengths of fluorite-type AuAl2", "The ideal strength of fluorite-type crystals in tension along [1 0 0]"], "definition": "The crystal is stretched along [1 0 0], which is z, with its atoms and the other five stresses relaxed. The x axis is along [0 1 0]. The ideal strength is the first peak of the true stress against the engineering strain, along a path that keeps the cell's periodicity and the symmetry that the load leaves. It is an upper bound for a crystal with no defects, and real ones usually fail far below it.", "method": "r²SCAN, PBEsol and RPBE each relaxed the crystal and followed its own path, in VASP 6.6.1 (a patched build), in a cell of 3 atoms with 2,744 k-points and Methfessel–Paxton smearing of 0.2 eV. All values are from plane waves to 600 eV and the PAW datasets Au_sv_GW and Al. Stresses were corrected for the basis's Pulay stress. An optimiser of ours relaxed whatever the load's symmetry leaves free, until what was left should change the stress by about 1% or 0.02 GPa, though a point, even the peak, can be some 6% high where the crystal is about to give way. The highest point was then nudged, within that symmetry, and relaxed again more tightly. A fall of under 2% or 0.12 GPa isn't counted as a peak. The peak is the highest calculated point, so its strain can be off by half a step, and its stress can be about 2% low. The runs had no spin. r²SCAN's path was tested near its highest stress, and further back if it was unstable there. The test took the phonons by finite displacements (Phonopy), at the 8 wavevectors of a supercell of 24 atoms with 128 k-points, and long waves in every direction from the elastic constants under that stress. It misses instabilities at other wavevectors, and any that has healed by that strain. Wavevectors are in the conventional cell's reciprocal vectors. There is no spin–orbit coupling, zero-point motion or temperature.", "known_errors": "On the cases calculated so far, the main method missed its check against published measurements, most of them taken from abstracts or at second hand: the limit in tension should be at least the strength of the best whiskers, nanowires and sheets, and was 2.4 times that at the median of 31 axes. But it was over 10% below in 5, mostly fcc metals along [1 1 0], whose measurements are themselves doubtful. Over all, the order was right in 84% of the pairs whose measurements differ by over 30%. In a sample of cases, a finer k-mesh with less smearing moved most peaks by under 1%, but several metals' by up to 7%. Where a curve pauses, the mesh can also decide whether that pause counts as the first peak, and so change the value severalfold. Single points in a second code, our DFT code, on the same structures gave most peak stresses within 2%, and all over 1 GPa within 6%. A metal's first slope is less certain than its peak. ", "peak_stress_GPa": {"r2SCAN": 21.1, "PBEsol": 20.2, "RPBE": 15.7}, "agreement": "The methods span 5.4 GPa, or 28% of their mean size.", "strain_at_the_peak_percent": {"r2SCAN": 35.0, "PBEsol": 35.0, "RPBE": 35.0}, "how_the_path_ends": {"r2SCAN, PBEsol and RPBE": "The stress passes through a smooth peak."}, "earlier_instability": "In r²SCAN the path becomes unstable at about 16.0% strain and 11.6 GPa, which is 55% of its highest stress, by a long elastic wave that runs along about (1, 0, 0) in x, y and z and moves the atoms along (0, 1, 0). Beyond that the crystal would leave this path. It may fail there, or turn into a less symmetric form that carries more, which wasn't followed.", "peak_stress_over_modulus_under_this_load_r2SCAN": 0.268, "unstrained_crystal": {"space_group": "Fm-3m (225)", "conventional_cell_to_which_the_indices_refer": {"r2SCAN": {"a_ang": 6.006}, "PBEsol": {"a_ang": 6.003}, "RPBE": {"a_ang": 6.097}}, "modulus_under_this_load_from_the_elastic_constants_r2SCAN_GPa": 79, "the_same_from_a_parabola_through_the_path's_first_three_points_r2SCAN_GPa": 75, "structure_r2SCAN": {"cell_ang": [[3.003, 3.003, 0.0], [0.0, 3.003, 3.003], [3.003, 0.0, 3.003]], "atoms_ang": ["Au 0.000 0.000 0.000", "Al 1.501 1.501 1.501", "Al 4.504 4.504 4.504"]}}, "path_r2SCAN": {"columns": ["strain_percent", "stress_GPa", "energy_meV_per_atom", "volume_change_percent", "strain_along_x_percent", "strain_along_y_percent", "the_Al–Al_bond_that_stretches_most_ang"], "rows": ["0.0 | 0.02 | 0.0 | 0.0 | 0.0 | 0.0 | 3.003", "1.0 | 0.76 | 0.4 | 0.2 | -0.4 | -0.4 | 3.033", "2.5 | 1.86 | 2.6 | 0.5 | -1.0 | -1.0 | 3.078", "5.0 | 3.7 | 10.3 | 1.0 | -1.9 | -1.9 | 3.153", "7.5 | 5.43 | 22.6 | 1.6 | -2.8 | -2.8 | 3.228", "10.0 | 7.13 | 39.1 | 2.1 | -3.7 | -3.7 | 3.303", "12.5 | 9.11 | 60.1 | 2.8 | -4.4 | -4.4 | 3.378", "15.0 | 10.9 | 85.7 | 3.4 | -5.2 | -5.2 | 3.453", "17.5 | 12.7 | 115.4 | 4.1 | -5.9 | -5.9 | 3.528", "20.0 | 14.6 | 149.1 | 5.0 | -6.5 | -6.5 | 3.603", "22.5 | 16.3 | 187.1 | 6.0 | -7.0 | -7.0 | 3.678", "25.0 | 17.7 | 228.1 | 6.9 | -7.5 | -7.5 | 3.753", "27.5 | 18.9 | 272.0 | 8.0 | -8.0 | -8.0 | 3.829", "30.0 | 20.0 | 318.4 | 9.3 | -8.3 | -8.3 | 3.904", "32.5 | 20.8 | 366.5 | 10.4 | -8.7 | -8.7 | 3.979", "35.0 | 21.1 | 415.6 | 11.5 | -9.1 | -9.1 | 4.054", "37.5 | 20.9 | 464.4 | 12.5 | -9.5 | -9.5 | 4.129", "40.0 | 20.6 | 512.0 | 13.3 | -10.0 | -10.0 | 4.204"]}, "tests_of_stability_r2SCAN": {"columns": ["strain_percent", "lowest_phonon", "stiffness_of_the_softest_long_wave_GPa"], "rows": ["12.5 | 1.62 THz at q = (0.5, 0.5, -0.5) | 9.9", "15.0 | 1.59 THz at q = (0.5, 0.5, -0.5) | 2.6", "17.5 | 1.57 THz at q = (0.5, 0.5, -0.5) | -3.6", "20.0 | 1.53 THz at q = (0.5, 0.5, -0.5) | -7.8", "32.5 | 1.03 THz at q = (0.5, 0.5, -0.5) | -24.9"]}, "path_PBEsol_strain_percent_and_stress_GPa": "0.0 0.0; 1.0 0.73; 2.5 1.73; 5.0 3.38; 7.5 4.92; 10.0 6.51; 12.5 8.38; 15.0 10.1; 17.5 11.8; 20.0 13.6; 22.5 15.2; 25.0 16.6; 27.5 17.9; 30.0 19.1; 32.5 20.0; 35.0 20.2; 37.5 20.2; 40.0 20.0; 42.5 19.5", "path_RPBE_strain_percent_and_stress_GPa": "0.0 0.0; 1.0 0.62; 2.5 1.53; 5.0 2.89; 7.5 4.17; 10.0 5.54; 12.5 7.05; 15.0 8.4; 17.5 9.74; 20.0 11.0; 22.5 12.2; 25.0 13.1; 27.5 14.2; 30.0 15.1; 32.5 15.6; 35.0 15.7; 37.5 15.6; 40.0 15.4; 42.5 14.9", "at_the_highest_stress_r2SCAN": {"space_group": "I4/mmm (139)", "stresses_xx_yy_zz_yz_xz_xy_GPa_tension_positive": [0.0, 0.0, 21.1, 0.0, 0.0, 0.0], "bonds_in_the_cell_with_their_lengths_unstrained_and_here_ang": ["2 Al–Al: 3.00 to 4.05", "8 Au–Al: 2.60 to 2.80", "4 Al–Al: 3.00 to 2.73"], "structure": {"cell_ang": [[2.729, 2.729, 0.0], [0.0, 2.729, 4.054], [2.729, 0.0, 4.054]], "atoms_ang": ["Au 0.000 0.000 0.000", "Al 1.365 1.365 2.027", "Al 4.094 4.094 6.081"]}}, "run_times": ["r²SCAN relaxation of the crystal, in VASP (3 atoms): 247 s on 16 vCPUs (AMD EPYC).", "r²SCAN relaxations along the path, in VASP, 2 runs (3 atoms): 344 to 1,252 s each on 16 vCPUs (AMD EPYC).", "r²SCAN phonons and stiffness of the unstrained crystal, in VASP (24 atoms): 1,715 s on 32 vCPUs (AMD EPYC).", "r²SCAN phonons and stiffness of the strained crystal, in VASP, 5 runs (24 atoms): 994 to 3,302 s each on 32 vCPUs (AMD EPYC, Intel Xeon).", "PBEsol relaxation of the crystal, in VASP (3 atoms): 29 s on 16 vCPUs (AMD EPYC).", "PBEsol relaxations along the path, in VASP (3 atoms): 440 s on 16 vCPUs (AMD EPYC).", "RPBE relaxation of the crystal, in VASP (3 atoms): 33 s on 16 vCPUs (AMD EPYC).", "RPBE relaxations along the path, in VASP (3 atoms): 484 s on 16 vCPUs (AMD EPYC)."]}